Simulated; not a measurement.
{"series": "Adsorption of ZrCp(NMe2)3 on bare oxides", "what_changes": "the oxide", "about": "These values are gathered from the members' own records, and the series may have further members that aren't given here. A pair of members is compared in the methods that have both. The methods disagree on it if two put it in opposite orders, each by more than any stated margin, and it's otherwise too close to tell if one is within that margin. Signs are counted likewise. A percentage is null where the mean size is within the margin. Agreement between methods doesn't show that they're right.", "quantities": [{"quantity": "adsorption energy, in eV", "methods_and_checks": ["Plane-wave PAW DFT, with one adsorbate in a periodic slab's cell. A learned potential proposed the poses, r²SCAN+rVV10 relaxed the best, and the other functionals took its lowest structure, which they relaxed again on metals and left as it was elsewhere, so another form may be lower in them. Each value is for the lowest structure found in which the adsorbate stays whole, counted from the clean slab and the free adsorbate, and is negative for binding. A member that reacted in every start, or in effect in its lowest structure, is missing. Reactions weren't searched for and no barrier was calculated, so a member with no remark on a lower product may be only metastable too. Members can also differ in their cell, as each one's coverage shows, and unlike surfaces in their slab's thickness and in how fully they're ended."], "members": [{"member": "bare MgO(100)", "note": "0.7 per nm²; Zr bonded to the surface's O at 2.27 Å, with 1 Mg–O bond of the slab opened; its class is unchecked against measurements", "r²SCAN+rVV10": -1.24, "rev-vdW-DF2": -0.83, "RPBE-D3": -1.63, "HSE06-D3": -1.7, "ωB97M-V": -1.36}, {"member": "bare α-Al₂O₃(0001)", "note": "0.7 per nm²; Zr bonded to the surface's O at 2.33 Å, with 4 Zr–C bonds much stretched; the search also met a lower product of a reaction, at -5.58 eV in r²SCAN+rVV10; its class is unchecked against measurements; its own record has a doubt", "r²SCAN+rVV10": -5.05, "rev-vdW-DF2": -4.5, "RPBE-D3": -4.59, "HSE06-D3": -5.4, "ωB97M-V": -5.21}, {"member": "bare α-quartz SiO₂(0001), closed by siloxane bridges", "note": "0.7 per nm²; no bond to the surface; its class is unchecked against measurements", "r²SCAN+rVV10": -0.65, "rev-vdW-DF2": -0.57, "RPBE-D3": -0.7, "HSE06-D3": -0.82, "ωB97M-V": -0.76}, {"member": "bare anatase TiO₂(101)", "note": "0.5 per nm²; N bonded to the surface's Ti at 2.08 Å; its class is unchecked against measurements", "r²SCAN+rVV10": -1.8, "rev-vdW-DF2": -1.24, "RPBE-D3": -1.23, "HSE06-D3": -1.94, "ωB97M-V": -1.92}, {"member": "bare Cu₂O(111)", "note": "0.8 per nm²; Zr bonded to the surface's O at 2.11 Å, with 1 Zr–N bond much stretched; counted from a metastable form of the clean slab; its class is unchecked against measurements; its own record has a doubt", "r²SCAN+rVV10": -3.2, "rev-vdW-DF2": -2.57, "RPBE-D3": -3.24, "HSE06-D3": -3.44, "ωB97M-V": -3.36}, {"member": "bare wurtzite ZnO(10-10)", "note": "0.5 per nm²; Zr bonded to the surface's O at 2.16 Å, with 1 Zr–N bond much stretched; its class is unchecked against measurements; its own record has a doubt", "r²SCAN+rVV10": -3.18, "rev-vdW-DF2": -2.63, "RPBE-D3": -3.03, "HSE06-D3": -3.18, "ωB97M-V": -3.31}, {"member": "bare β-Ga₂O₃(010)", "note": "0.7 per nm²; Zr bonded to the surface's O at 2.18 Å, with 4 Ga–O bonds of the slab opened; counted from a metastable form of the clean slab; its class is unchecked against measurements", "r²SCAN+rVV10": -4.7, "rev-vdW-DF2": -4.09, "RPBE-D3": -3.96, "HSE06-D3": -4.82, "ωB97M-V": -5.01}, {"member": "bare bixbyite Y₂O₃(111)", "note": "0.5 per nm²; Zr bonded to the surface's O at 2.05 Å; its class is unchecked against measurements", "r²SCAN+rVV10": -2.93, "rev-vdW-DF2": -2.41, "RPBE-D3": -2.42, "HSE06-D3": -3.23, "ωB97M-V": -3.19}, {"member": "bare monoclinic ZrO₂(-111)", "note": "0.8 per nm²; Zr bonded to the surface's O at 2.20 Å; its class is unchecked against measurements", "r²SCAN+rVV10": -2.82, "rev-vdW-DF2": -2.21, "RPBE-D3": -2.04, "HSE06-D3": -3.07, "ωB97M-V": -3.19}, {"member": "bare bixbyite In₂O₃(111)", "note": "0.6 per nm²; Zr bonded to the surface's O at 2.23 Å; its class is unchecked against measurements", "r²SCAN+rVV10": -2.91, "rev-vdW-DF2": -2.18, "RPBE-D3": -2.02, "HSE06-D3": -2.93, "ωB97M-V": -3.04}, {"member": "bare rutile SnO₂(110)", "note": "0.8 per nm²; Zr bonded to the surface's O at 2.13 Å, with 3 Zr–N bonds much stretched; on a denser k-mesh than usual; its class is unchecked against measurements; its own record has a doubt", "r²SCAN+rVV10": -3.33, "rev-vdW-DF2": -2.59, "RPBE-D3": -2.07}, {"member": "bare hexagonal La₂O₃(0001)", "note": "0.8 per nm²; Zr bonded to the surface's O at 2.09 Å; its class is unchecked against measurements", "r²SCAN+rVV10": -2.36, "rev-vdW-DF2": -1.85, "RPBE-D3": -1.75, "HSE06-D3": -2.84, "ωB97M-V": -2.45}, {"member": "bare monoclinic HfO₂(-111)", "note": "0.8 per nm²; Zr bonded to the surface's O at 2.20 Å; its class is unchecked against measurements", "r²SCAN+rVV10": -3.16, "rev-vdW-DF2": -2.45, "RPBE-D3": -2.29, "HSE06-D3": -3.3, "ωB97M-V": -3.52}], "agreement": {"margin": 0.05, "all methods": {"on_each_member's_sign": {"agree": 13, "disagree": 0}, "on_each_pair's_order": {"agree": 63, "disagree": 10, "too_close_to_tell": 5}}, "rev-vdW-DF2 against r²SCAN+rVV10": {"on_each_member's_sign": {"agree": 13, "disagree": 0}, "on_each_pair's_order": {"agree": 70, "disagree": 0, "too_close_to_tell": 8}, "mean_difference": 0.555, "mean_absolute_difference_as_percent_of_the_mean_size": 19.3, "mean_absolute_difference_in_changes_between_members_as_percent_of_their_mean_size": 12.9}, "RPBE-D3 against r²SCAN+rVV10": {"on_each_member's_sign": {"agree": 13, "disagree": 0}, "on_each_pair's_order": {"agree": 65, "disagree": 6, "too_close_to_tell": 7}, "mean_difference": 0.489, "mean_absolute_difference_as_percent_of_the_mean_size": 19.6, "mean_absolute_difference_in_changes_between_members_as_percent_of_their_mean_size": 39.0}, "HSE06-D3 against r²SCAN+rVV10": {"on_each_member's_sign": {"agree": 12, "disagree": 0}, "on_each_pair's_order": {"agree": 60, "disagree": 1, "too_close_to_tell": 5}, "mean_difference": -0.223, "mean_absolute_difference_as_percent_of_the_mean_size": 7.9, "mean_absolute_difference_in_changes_between_members_as_percent_of_their_mean_size": 12.8}, "ωB97M-V against r²SCAN+rVV10": {"on_each_member's_sign": {"agree": 12, "disagree": 0}, "on_each_pair's_order": {"agree": 60, "disagree": 1, "too_close_to_tell": 5}, "mean_difference": -0.193, "mean_absolute_difference_as_percent_of_the_mean_size": 6.8, "mean_absolute_difference_in_changes_between_members_as_percent_of_their_mean_size": 7.9}}}]}